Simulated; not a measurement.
{"formula": "Fr3MgH5", "space_group": "I4/mcm", "property": "effective masses", "method": {"name": "r²SCAN+rVV10 without spin–orbit coupling or phonons, as the bare bands' conductivity masses, averaged over each edge's carriers at 300 K", "program": "The DFT code and BoltzTraP2 26.3.1", "known_error": "Our tests don't cover masses that fail their checks, or that are from a gap under 0.1 eV."}, "notes": ["The remaining notes are on the crystal's structure and ground state.", "Nearly all the compounds of Fr from which the hull is built are copies of like elements' compounds, so a missing competing phase is likelier than usual.", "The gap in r²SCAN+rVV10 is typically 20 to 30% too narrow, by our tests."], "caution": "Some of these results are doubtful; see the notes after them.", "values": {"electron_mass_mₑ": null, "hole_mass_mₑ": null}, "structure": {"cell": {"a": 8.373, "c": 12.809}, "sites": [["Fr", "4a", 0, 0, 0.25], ["Fr", "8h", 0.1796, 0.6796, 0], ["Mg", "4b", 0, 0.5, 0.25], ["H", "4c", 0, 0, 0], ["H", "16l", 0.1259, 0.6259, 0.3357]], "relaxed_in": "r²SCAN+rVV10", "starting_structure": "a guess, made by putting other elements into another crystal's structure, with its cell estimated from like compounds, by learned potentials and a fit to DFT's volumes"}, "ground_state": {"method": "r²SCAN+rVV10", "program": "dft", "energy_above_hull_meV_per_atom": 0, "magnetic_order": "none"}, "notes_on_the_results": {"notes": ["Carrier masses, by BoltzTraP2 on the DFT code's bands in r²SCAN+rVV10 without spin–orbit coupling, whose gap is 2.60 eV. They are averaged over the carriers in all of a band edge's valleys at 300 K, with one relaxation time. Below, k is in the reciprocal axes of the conventional cell. The figures in these notes are only a guide, and aren't given as values.", "Electrons, whose edge lies at a point near k = (0.27, 0, 0): 0.88 mₑ in the ab plane and 0.52 along c, with a harmonic mean of 0.71. Their band comes within 0.02 eV of that edge at Γ, where the gap counts as direct. Their density-of-states mass, with all bands and valleys, is 2.07 mₑ. At the edge's own wavevector, the next band lies 0.33 eV higher. Among the states within 0.1 eV of the edge, that vertical distance falls to zero.", "Holes, whose edge lies at Γ: 0.71 mₑ in the ab plane and 0.69 along c, with a harmonic mean of 0.70. Their density-of-states mass, with all bands and valleys, is 0.67 mₑ. At the edge's own wavevector, the next band lies 1.42 eV lower. Among the states within 0.1 eV of the edge, that vertical distance falls to about 1.27 eV.", "The interpolation failed our checks on a uniform k-mesh of 125 points, so these masses are from one of 2,400, with any finer points near the band edges.", "These masses aren't settled, since they fail our usual checks: an interpolated band edge lies 20 meV from the calculated one."]}, "run_times": {"this_property": ["r²SCAN+rVV10 single point with band energies, 25 runs (18 atoms, 3×3×3 k-mesh): from 12 s (bands at 40 k-points) to 4.8 min (bands at 2,183 k-points) on 16 vCPUs, summing to 36 min.", "r²SCAN+rVV10 single point with band energies, 4 runs (18 atoms, 3×3×3 k-mesh, bands at 1 k-point): 28 to 43 s each on 4 vCPUs (Intel Xeon), summing to 2.2 min.", "BoltzTraP2, band interpolation and Boltzmann transport, 2 runs (18 atoms, 6 bands): 4 s (423 irreducible k-points) and 19 s (973 irreducible k-points) on 4 vCPUs (AMD EPYC).", "BoltzTraP2, band interpolation and Boltzmann transport, 2 runs (18 atoms, 6 bands): 2.5 min (2,546 irreducible k-points) and 12 min (6,488 irreducible k-points) on 32 vCPUs (AMD EPYC).", "Together these used 17 vCPU-hours."]}}